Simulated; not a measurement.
{"material": "Pnnm InS(010) on P-4m2 InGaAs₂(100) [zincblende (110)]", "family": "junctions of semiconductors and insulators", "design": {"substrate": "InGaAs2", "film": "InS", "fit": 1}, "method": "One abrupt interface between two stoichiometric slabs in vacuum, at 0 K, with the film strained to the substrate. Indices are on the axes of each space group's standard setting. Each crystal was relaxed beforehand in r²SCAN+rVV10 in VASP. The learned potential PET-MAD ranked its faces and endings, and with D3 chose the arrangement, and but for magnetic metals and some other magnets set the film's thinning and inner displacements and each slab's far face, which DFT holds as they are. r²SCAN+rVV10 in our DFT code (PAW, 480 eV, dipole correction) relaxed up to 6 Å on each side of the interface, and the same atoms of each slab alone, for up to three pairs of endings. The values are those of the pair with the highest work of separation less the cost of its two cuts, which is the potential's less what the bare slabs gain in DFT. Band edges are those of the unstrained bulk crystals in HSE06, plus any spin–orbit shift from r²SCAN in VASP, lined up by the atoms' potentials in each slab's middle, and followed to the interface along any field there.", "check_against_measurements": {"summary": "The valence offsets were compared with published measurements on 103 pairs, whatever face was measured, and the conduction offsets on 40, many of them derived from measured gaps. They were 0.91 and 0.93 eV off (root mean square). Half of the valence offsets were within 0.38 eV, but 19 missed by over 1 eV, and the worst by 3.9 eV. Sorted afterwards, those with a face that is said to be made neutral by a partly filled plane, or with a warning of a field, did no better than predicting no change, and those with a gap of over 6 eV were about 1.2 eV off. The work and the dipole are unchecked. About a fifth of the library was added after this comparison: most of its magnets, ordered alloys and semimetals, every crystal of over 24 atoms, and those with Pr, Nd or a noble gas.", "properties": {"valence offset": {"bar": "missed, with a mean error in a change of 0.92 eV, against a bar of 0.35 and 1.76 for predicting no change", "least_change_taken_as_resolved": "0.95 eV"}, "conduction offset": {"bar": "missed, with a mean error in a change of 0.70 eV, against a bar of 0.35 and 1.42 for predicting no change", "least_change_taken_as_resolved": "0.95 eV"}}}, "warnings": ["Under this face, InGaAs₂'s ordered cell has planes with unlike shares of In and Ga, where a random alloy's are alike. So its bare levels and the values belong to this ordering and ending, and needn't be the alloy's.", "InGaAs₂ is a small ordered cell, which stands for a crystal whose mixed atoms are usually disordered. Its gap and band edges may differ from a random one's by a few tenths of an eV.", "Nothing tests how far the two crystals would react in time, or whether this interface could be grown. Other faces, endings or oxygen contents can give very different values."], "caution": "Some of these results are doubtful; see the notes after them.", "substrate": {"formula": "InGaAs2", "space_group": "P-4m2", "lattice_lengths_A": [4.129, 4.129, 5.929], "face": "(100)", "cells_in_the_ending": 1, "outer_planes_before_relaxing": "GaAs, InAs at 2.1 Å", "on_the_relaxed_bare_face": "each element's outermost atom lies at a depth of 0.0 Å for As, 0.8 Å for Ga and 2.2 Å for In", "hse06_gap_eV": 0.56, "r2scan_rvv10_gap_without_spin_orbit_coupling_eV": 0.33, "spin_orbit_coupling_included": true, "bare_ionisation_energy_eV": 5.18, "bare_electron_affinity_eV": 4.62}, "film": {"formula": "InS", "space_group": "Pnnm", "lattice_lengths_A": [4.488, 10.7, 3.954], "face": "(010)", "cells_in_the_ending": 1, "outer_planes_before_relaxing": "S, In at 0.4 Å, In at 2.9 Å", "on_the_relaxed_bare_face": "each element's outermost atom lies at a depth of 0.0 Å for S and 1.1 Å for In", "note": "The lattice lengths are the unstrained crystal's, and the bare levels the strained film's.", "hse06_gap_eV": 1.89, "r2scan_rvv10_gap_without_spin_orbit_coupling_eV": 1.48, "spin_orbit_coupling_included": true, "bare_ionisation_energy_eV": 6.72, "bare_electron_affinity_eV": 4.84}, "fit": "4 cells of InS(010) on 3 of InGaAs₂(100), with [001] along [010], in 73.4 Å² and 152 atoms; the film is strained by +4.4% and −0.9% in the plane and +0.0% along its normal", "values": {"valence_offset_eV": -0.63, "conduction_offset_eV": 0.7, "work_of_separation_J_per_m2": 1.04, "shortest_distance_across_A": 2.29, "interface_dipole_eV": 0.91, "alignment": "straddling (type I), with the lower conduction edge in InGaAs₂ and the higher valence edge in InGaAs₂"}, "standard_errors": {}, "definitions": {"valence_offset_eV": "The film's valence edge less the substrate's.", "conduction_offset_eV": "The film's conduction edge less the substrate's.", "work_of_separation_J_per_m2": "The energy to part the interface into two relaxed slabs, with the film still strained.", "shortest_distance_across_A": "The shortest distance between an atom of the substrate and one of the film.", "interface_dipole_eV": "How far joining raises the film's levels against the substrate's, from where a common vacuum level puts them."}, "search": ["the learned potential PET-MAD, with D3's dispersion, relaxed 32 placings of 2 pairs of endings, and has a work of separation of 0.99 J/m² for this one", "InGaAs₂ ends, before relaxing and in one cell of its face, in GaAs, InAs at 2.1 Å", "InS ends, before relaxing and in one cell of its face, in S, In at 0.4 Å, In at 2.9 Å", "InGaAs₂'s indices are on its ordered cell's axes, and its (100) is the (110) face of its parent zincblende"], "other_endings": ["in the same DFT with InGaAs₂ ending in InAs, GaAs at 2.1 Å, which ranks 0.11 J/m² behind: valence offset −0.57 eV, conduction offset +0.76 eV, dipole +1.19 eV and work of separation 0.93 J/m², with a bare ionisation energy of 4.96 eV for InGaAs₂ and S–In nearest across (its joined cell's furthest atom, of In, moved 0.90 Å; less sure, for a rearranged bare slab)"], "bonding": "shortest distance across 2.29 Å (S–Ga, the film's atom first); contacts within 1.17 times their covalent radii and 0.7 Å of both atoms' shortest: S–Ga 4.1 per nm² at 2.29–2.37 Å, In–As 4.1 per nm² at 2.62–2.72 Å", "structure": {"cell_A": [[4.129, 0.0, 0.0], [0.0, 17.787, 0.0], [0.0, 0.0, 64.0]], "symbols": "In As Ga As In As Ga As In As Ga As In As Ga As In As Ga As In As Ga As In As Ga As In As Ga As In As Ga As In As Ga As In As Ga As In As Ga As In As Ga As In As Ga As In As Ga As In As Ga As In As Ga As In As Ga As S In In S S In In S S In In S S In In S S In In S S In In S S In In S S In In S S In In S S In In S S In In S S In In S S In In S S In In S S In In S S In In S S In In S S In In S S In In S S In In S", "substrate_atoms": 72, "positions_from_the_learned_potential_A": [[4.12, 17.37, 7.55], [2.06, 4.1, 6.91], [2.07, 2.98, 9.11], [0.0, 1.6, 9.16], [0.0, 17.78, 11.25], [2.06, 4.31, 11.23], [2.06, 2.96, 13.3], [0.0, 1.6, 13.3], [0.0, 0.0, 15.36], [2.06, 4.33, 15.36], [2.06, 2.96, 17.43], [0.0, 1.6, 17.43], [0.0, 0.0, 19.49], [2.06, 4.33, 19.49], [2.06, 2.96, 21.56], [0.0, 1.6, 21.56], [0.0, 0.0, 23.62], [2.06, 4.33, 23.62], [2.07, 3.03, 25.75], [0.01, 1.63, 25.69], [0.04, 17.58, 27.54], [2.09, 4.31, 27.94], [2.25, 2.45, 29.6], [0.19, 1.13, 29.72], [4.12, 5.51, 7.55], [2.06, 10.03, 6.91], [2.07, 8.91, 9.11], [0.0, 7.53, 9.16], [0.0, 5.92, 11.25], [2.06, 10.24, 11.23], [2.06, 8.89, 13.3], [0.0, 7.53, 13.3], [0.0, 5.93, 15.36], [2.06, 10.26, 15.36], [2.06, 8.89, 17.43], [0.0, 7.53, 17.43], [0.0, 5.93, 19.49], [2.06, 10.26, 19.49], [2.06, 8.89, 21.56], [0.0, 7.53, 21.56], [0.0, 5.93, 23.62], [2.06, 10.26, 23.62], [2.06, 8.85, 25.66], [4.13, 7.45, 25.79], [0.0, 5.99, 28.05], [2.0, 10.47, 27.53], [1.92, 9.34, 29.64], [3.97, 8.04, 29.81], [4.12, 11.44, 7.55], [2.06, 15.96, 6.91], [2.07, 14.84, 9.11], [0.0, 13.46, 9.16], [0.0, 11.85, 11.25], [2.06, 16.17, 11.23], [2.06, 14.82, 13.3], [0.0, 13.46, 13.3], [0.0, 11.86, 15.36], [2.06, 16.19, 15.36], [2.06, 14.82, 17.43], [0.0, 13.46, 17.43], [0.0, 11.86, 19.49], [2.06, 16.19, 19.49], [2.06, 14.82, 21.56], [0.0, 13.46, 21.56], [0.0, 11.86, 23.62], [2.06, 16.19, 23.62], [2.08, 14.76, 25.58], [0.01, 13.47, 25.62], [4.07, 12.0, 27.73], [2.1, 16.05, 27.62], [2.07, 14.79, 29.72], [4.12, 13.46, 29.89], [1.96, 10.22, 57.09], [4.02, 9.24, 56.13], [4.03, 12.36, 53.68], [1.97, 10.83, 53.36], [4.04, 8.62, 51.27], [1.97, 10.14, 50.92], [1.97, 11.17, 48.34], [4.03, 12.7, 47.99], [1.97, 10.48, 45.93], [4.04, 8.95, 45.58], [4.03, 12.37, 42.99], [1.97, 10.84, 42.64], [4.04, 8.62, 40.58], [1.97, 10.14, 40.23], [1.97, 11.17, 37.64], [4.03, 12.7, 37.29], [1.94, 10.43, 35.19], [3.99, 8.88, 34.85], [4.04, 12.1, 32.16], [1.97, 10.55, 31.69], [1.96, 14.66, 57.09], [4.02, 13.69, 56.13], [4.03, 16.81, 53.68], [1.97, 15.27, 53.36], [4.04, 13.06, 51.27], [1.97, 14.59, 50.92], [1.97, 15.62, 48.34], [4.03, 17.15, 47.99], [1.97, 14.92, 45.93], [4.04, 13.4, 45.58], [4.03, 16.81, 42.99], [1.97, 15.28, 42.64], [4.04, 13.06, 40.58], [1.97, 14.59, 40.23], [1.97, 15.62, 37.64], [4.03, 17.15, 37.29], [1.96, 14.88, 35.17], [4.03, 13.33, 34.8], [0.04, 17.48, 32.01], [2.11, 15.96, 31.69], [1.96, 1.32, 57.09], [4.02, 0.35, 56.13], [4.03, 3.47, 53.68], [1.97, 1.93, 53.36], [4.04, 17.51, 51.27], [1.97, 1.25, 50.92], [1.97, 2.28, 48.34], [4.03, 3.81, 47.99], [1.97, 1.58, 45.93], [4.04, 0.06, 45.58], [4.03, 3.47, 42.99], [1.97, 1.94, 42.64], [4.04, 17.51, 40.58], [1.97, 1.25, 40.23], [1.97, 2.28, 37.64], [4.03, 3.81, 37.29], [2.01, 1.63, 35.23], [4.08, 0.11, 34.83], [0.49, 3.98, 32.55], [2.48, 2.65, 31.88], [1.96, 5.77, 57.09], [4.02, 4.8, 56.13], [4.03, 7.91, 53.68], [1.97, 6.38, 53.36], [4.04, 4.17, 51.27], [1.97, 5.7, 50.92], [1.97, 6.73, 48.34], [4.03, 8.25, 47.99], [1.97, 6.03, 45.93], [4.04, 4.5, 45.58], [4.03, 7.92, 42.99], [1.97, 6.39, 42.64], [4.04, 4.17, 40.58], [1.97, 5.7, 40.23], [1.97, 6.73, 37.64], [4.03, 8.25, 37.29], [1.93, 6.15, 35.26], [3.94, 4.63, 35.03], [3.98, 7.56, 32.36], [1.83, 6.04, 31.83]], "relaxed_positions_A": [[4.12, 17.37, 7.55], [2.06, 4.1, 6.91], [2.07, 2.98, 9.11], [0.0, 1.6, 9.16], [0.0, 17.78, 11.25], [2.06, 4.31, 11.23], [2.06, 2.96, 13.3], [0.0, 1.6, 13.3], [0.0, 0.0, 15.36], [2.06, 4.33, 15.36], [2.06, 2.96, 17.43], [0.0, 1.6, 17.43], [0.0, 0.0, 19.49], [2.06, 4.33, 19.49], [2.06, 2.96, 21.56], [0.0, 1.6, 21.56], [0.0, 0.0, 23.62], [2.06, 4.33, 23.62], [2.07, 3.03, 25.75], [0.01, 1.64, 25.69], [0.05, 17.59, 27.55], [2.09, 4.31, 27.95], [2.28, 2.46, 29.61], [0.21, 1.13, 29.72], [4.12, 5.51, 7.55], [2.06, 10.03, 6.91], [2.07, 8.91, 9.11], [0.0, 7.53, 9.16], [0.0, 5.92, 11.25], [2.06, 10.24, 11.23], [2.06, 8.89, 13.3], [0.0, 7.53, 13.3], [0.0, 5.93, 15.36], [2.06, 10.26, 15.36], [2.06, 8.89, 17.43], [0.0, 7.53, 17.43], [0.0, 5.93, 19.49], [2.06, 10.26, 19.49], [2.06, 8.89, 21.56], [0.0, 7.53, 21.56], [0.0, 5.93, 23.62], [2.06, 10.26, 23.62], [2.06, 8.85, 25.67], [4.13, 7.45, 25.8], [0.0, 6.0, 28.08], [2.0, 10.46, 27.53], [1.9, 9.34, 29.65], [3.95, 8.03, 29.82], [4.12, 11.44, 7.55], [2.06, 15.96, 6.91], [2.07, 14.84, 9.11], [0.0, 13.46, 9.16], [0.0, 11.85, 11.25], [2.06, 16.17, 11.23], [2.06, 14.82, 13.3], [0.0, 13.46, 13.3], [0.0, 11.86, 15.36], [2.06, 16.19, 15.36], [2.06, 14.82, 17.43], [0.0, 13.46, 17.43], [0.0, 11.86, 19.49], [2.06, 16.19, 19.49], [2.06, 14.82, 21.56], [0.0, 13.46, 21.56], [0.0, 11.86, 23.62], [2.06, 16.19, 23.62], [2.08, 14.76, 25.58], [0.01, 13.47, 25.62], [4.06, 11.99, 27.74], [2.11, 16.04, 27.61], [2.07, 14.79, 29.71], [4.12, 13.46, 29.89], [1.95, 10.23, 57.1], [4.01, 9.26, 56.15], [4.03, 12.37, 53.7], [1.96, 10.84, 53.37], [4.03, 8.63, 51.29], [1.96, 10.16, 50.94], [1.97, 11.19, 48.35], [4.03, 12.71, 48.0], [1.96, 10.49, 45.94], [4.03, 8.96, 45.59], [4.03, 12.38, 43.0], [1.96, 10.85, 42.66], [4.03, 8.63, 40.59], [1.96, 10.16, 40.24], [1.97, 11.19, 37.66], [4.03, 12.71, 37.3], [1.93, 10.44, 35.21], [3.98, 8.88, 34.87], [4.04, 12.09, 32.19], [1.96, 10.55, 31.69], [1.95, 14.68, 57.1], [4.01, 13.7, 56.15], [4.03, 16.82, 53.7], [1.96, 15.29, 53.37], [4.03, 13.08, 51.29], [1.96, 14.6, 50.94], [1.97, 15.64, 48.35], [4.03, 17.16, 48.0], [1.96, 14.94, 45.94], [4.03, 13.41, 45.59], [4.03, 16.83, 43.0], [1.96, 15.3, 42.66], [4.03, 13.08, 40.59], [1.96, 14.6, 40.24], [1.97, 15.64, 37.66], [4.03, 17.16, 37.3], [1.96, 14.89, 35.19], [4.02, 13.33, 34.82], [0.03, 17.48, 32.02], [2.1, 15.98, 31.67], [1.95, 1.34, 57.1], [4.01, 0.36, 56.15], [4.03, 3.48, 53.7], [1.96, 1.95, 53.37], [4.03, 17.52, 51.29], [1.96, 1.26, 50.94], [1.97, 2.29, 48.35], [4.03, 3.82, 48.0], [1.96, 1.6, 45.94], [4.03, 0.07, 45.59], [4.03, 3.49, 43.0], [1.96, 1.96, 42.66], [4.03, 17.52, 40.59], [1.96, 1.26, 40.24], [1.97, 2.29, 37.66], [4.03, 3.82, 37.3], [2.01, 1.64, 35.24], [4.07, 0.13, 34.85], [0.53, 3.97, 32.58], [2.51, 2.64, 31.9], [1.95, 5.78, 57.1], [4.01, 4.81, 56.15], [4.03, 7.93, 53.7], [1.96, 6.39, 53.37], [4.03, 4.18, 51.29], [1.96, 5.71, 50.94], [1.97, 6.74, 48.35], [4.03, 8.27, 48.0], [1.96, 6.04, 45.94], [4.03, 4.52, 45.59], [4.03, 7.93, 43.0], [1.96, 6.41, 42.66], [4.03, 4.18, 40.59], [1.96, 5.71, 40.24], [1.97, 6.74, 37.66], [4.03, 8.27, 37.3], [1.93, 6.16, 35.27], [3.93, 4.64, 35.04], [3.96, 7.53, 32.4], [1.81, 6.03, 31.78]], "largest_force_eV_per_A": 0.027}, "notes_on_the_results": {"warnings": ["Alone, the slab of InS has rearranged, moving an atom of S by 2.4 Å. Its bare levels are that slab's, and the work is measured against it."]}, "run_times": ["structure search with the learned potential PET-MAD and D3 (152 atoms): 344 s on 16 vCPUs (AMD EPYC).", "r²SCAN+rVV10 potentials and edges of a bulk crystal in our DFT code, 2 runs (4 to 8 atoms): 6 to 10 s each on 16 vCPUs (AMD EPYC, Intel Xeon).", "HSE06 band edges of a bulk crystal in our DFT code, 2 runs (4 to 8 atoms): 7 to 8 s each on 16 vCPUs (AMD EPYC).", "r²SCAN+rVV10 relaxation of a slab in our DFT code, 5 runs (72 to 152 atoms): 52 to 1,378 s each on 16 vCPUs (AMD EPYC, Intel Xeon).", "r²SCAN+rVV10 single point of a slab in our DFT code, 5 runs (72 to 152 atoms): 71 to 486 s each on 16 vCPUs (AMD EPYC, Intel Xeon)."]}